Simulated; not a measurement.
{"property": "how strain changes a point defect's energies", "host": "β-Si3N4", "formula": "Si3N4", "defect": "C on a site of Si paired with Ge on a site of Si", "symbol": "C_Si–Ge_Si", "method": "Plane-wave PAW DFT, in a supercell of 168 sites with one k-point away from Γ, Gaussian smearing of 0.01 eV and no symmetry, at 0 K and without vibrations, dispersion or spin–orbit coupling. Each charge starts from its own lowest site, structure and spin, which a search of many sites, rebonded shapes and random moves had found in r²SCAN and HSE06, without strain and with an older build. HSE06 relaxed the atoms to 0.005 eV/Å without strain, and to 0.01 at each strain of the series. DD-r²SCAN and r²SCAN each moved the atoms again, without strain. Each method has its own lattice and elastic constants, and its cutoff's middle is 510 eV in HSE06, 570 eV in DD-r²SCAN and 570 eV in r²SCAN. DD-r²SCAN is a dielectric-dependent global hybrid on r²SCAN, whose 24.8% of exact exchange is the inverse of r²SCAN's optical permittivity. Each relaxed cell was searched for lower electronic states, with an open shell's net spin held. A strained one starts from the unstrained structure and magnetic order, so another form may come lower under strain. Dipoles come from the stress less the perfect supercell's, averaged over the defect's own symmetry. Charged formation energies have Kumagai and Oba's correction, with r²SCAN's static permittivity and its slope in the strain. Their dipoles take the band edge's own slope, in place of the program's estimated offset.", "known_error": "Against measurements, and as a share of their mean size, HSE06 missed the volumes of 12 dopants in Si, Ge, GaAs and diamond by 20% on average, the pressure shifts of 16 levels in Si, Ge, GaAs and InP by 19%, and the traceless dipoles of 6 defects in Si and diamond by 26%, with every clear sign right. Most of those levels' shifts are largely the band's own. No other host was checked, and so no oxide or nitride.", "definitions": "Strain and stress are positive in tension. The conventional cell's a lies along x and its b in the plane of x and y, and tensors are listed as xx, yy, zz, yz, xz and xy. The elastic dipole is minus the formation energy's slope in the strain, with the atoms' chemical potentials fixed. The relaxation volume is that energy's slope in the pressure, where 1 Å³ is 6.24 meV/GPa. It's the crystal's change of volume at a fixed number of sites. An atom's listed neighbours are only its nearest, and may leave out bonds that are over about a tenth longer. A charged defect's values depend on where its electrons go, and have the Fermi level tied to the valence band's top unless they name the conduction band. Where a strain splits either edge, dipoles and slopes take its mean, while the series takes the highest valence state and the lowest conduction one. Under biaxial strain the crystal is a film on the named plane with a free face, and under uniaxial stress a bar along the named direction with free sides, both by linear elasticity. Slopes are for the printed orientation under each equivalent plane or direction. The series takes at each sign the one that lowers the energy most, as if the defect could turn. Each charge is oriented and turned by itself, so the difference of two charges' printed slopes needn't be a level's. The values hold only for the printed form and its copies under the host's symmetry. Any form on an unlike site or along an unlike bond wasn't strained, though it can lie close in energy and have slopes of the other sign.", "notes": ["By the search it can also take the charge -4 and +1, at which it wasn't strained.", "All the methods share a supercell and k-point that needn't have the host's symmetry. Where an unpaired electron has nearly equal orbitals to choose from, that can pick one or turn the dipole."], "host_crystal": {"space_group": "P6_3/m", "a_b_c_Å": {"HSE06": [7.598, 7.598, 2.903], "DD-r²SCAN": [7.566, 7.566, 2.892], "r²SCAN": [7.605, 7.605, 2.906]}, "volume_per_atom_Å3": {"HSE06": 10.36, "DD-r²SCAN": 10.24, "r²SCAN": 10.4}, "bulk_modulus_GPa": {"HSE06": 257, "DD-r²SCAN": 269, "r²SCAN": 254}, "elastic_constants_in_HSE06_GPa": {"C11": 439, "C12": 199, "C13": 116, "C33": 571, "C44": 109, "C66": 120}, "band_gap_eV": {"HSE06": 5.78, "DD-r²SCAN": 7.01, "r²SCAN": 4.99}, "gap_under_pressure_meV_per_GPa": {"HSE06": 13.8, "DD-r²SCAN": 14.1, "r²SCAN": 14.4}, "dipole_to_add_per_unit_charge_for_the_conduction_band_in_HSE06_eV": [-4.3, -4.3, 21.1, 0.0, 0.0, 0.0]}, "states": [{"charge": 0, "net_spin_μB": 0, "structure_in_HSE06": {"point_group_within_0.1_Å": "m", "in_words": "One Ge has 4 N at 1.82 to 1.85 Å, and lies on a site of Si, which in the perfect crystal has 4 neighbours at a mean 1.73 Å. One C has 4 N at 1.50 to 1.54 Å, and lies on a site of Si, which in the perfect crystal has 4 neighbours at a mean 1.73 Å.", "nearest_atoms_Å": ["Ge 0.55 -1.33 0.00", "C -0.55 1.34 0.00", "N 0.69 0.50 0.00", "N -0.58 2.17 1.27", "N -0.58 2.17 -1.27", "N -1.76 0.38 0.00", "N -0.21 -1.95 -1.54", "N -0.21 -1.94 1.53", "N 2.24 -2.08 0.00"]}, "Bader_charges_and_volumes_in_HSE06": "Ge +2.25 e and 7.9 Å³; C +1.23 e and 4.2 Å³; the perfect host's N -2.39 e and 15.7 Å³; the perfect host's Si +3.19 e and 3.2 Å³", "elastic_dipole_eV": {"HSE06": [-10.4, -12.5, -12.2, 0.0, 0.0, 0.3], "DD-r²SCAN": [-10.7, -12.8, -12.5, 0.0, 0.0, 0.4], "r²SCAN": [-9.7, -11.7, -11.5, 0.0, 0.0, 0.4]}, "relaxation_volume_Å3": {"HSE06": -7.3, "DD-r²SCAN": -7.1, "r²SCAN": -6.9}, "slopes_of_the_formation_energy": {"meV_per_%_of_biaxial_strain": {"(0 0 1)": {"HSE06": 180, "DD-r²SCAN": 184, "r²SCAN": 168}}, "meV_per_%_of_strain_under_uniaxial_stress": {"[1 0 0]": {"HSE06": 37, "DD-r²SCAN": 38, "r²SCAN": 34}, "[1 1 0]": {"HSE06": 55, "DD-r²SCAN": 56, "r²SCAN": 51}, "[0 1 0]": {"HSE06": 63, "DD-r²SCAN": 65, "r²SCAN": 61}}}}, {"charge": -1, "net_spin_μB": 1, "structure_in_HSE06": {"point_group_within_0.04_Å": "1", "in_words": "One Ge has 4 N at 1.81 to 1.88 Å, and lies 0.19 Å from a site of Si, which in the perfect crystal has 4 neighbours at a mean 1.73 Å. One C has 3 N at 1.43 to 1.45 Å, and lies 0.54 Å from a site of Si, which in the perfect crystal has 4 neighbours at a mean 1.73 Å. The host's other largest moves are N by 0.30 Å. The largest moments, in μB, are 0.49 on C.", "nearest_atoms_Å": ["C 1.04 0.56 0.93", "Ge -1.04 -0.57 -0.93", "N -0.17 -0.14 0.68", "N 2.26 -0.13 0.61", "N 1.02 1.65 1.89", "N -0.31 -0.14 -2.53", "N -1.39 -2.39 -0.94", "N -2.78 0.09 -0.95"]}, "Bader_charges_and_volumes_in_HSE06": "Ge +2.22 e and 8.4 Å³; C +1.13 e and 5.2 Å³", "elastic_dipole_eV": {"HSE06": [-7.7, -2.2, 11.2, -4.9, 0.6, 0.2], "DD-r²SCAN": [-8.0, -2.1, 11.6, -5.1, 0.4, 0.1], "r²SCAN": [-7.0, -1.9, 11.6, -4.8, 0.7, 0.2]}, "relaxation_volume_Å3": {"HSE06": 0.0, "DD-r²SCAN": 0.0, "r²SCAN": 0.3}, "relaxation_volume_with_the_Fermi_level_at_the_conduction_band_Å3": {"HSE06": -2.2, "DD-r²SCAN": -2.2, "r²SCAN": -2.0}, "slopes_of_the_formation_energy": {"meV_per_%_of_biaxial_strain": {"(0 0 1)": {"HSE06": 145, "DD-r²SCAN": 148, "r²SCAN": 135}}, "meV_per_%_of_strain_under_uniaxial_stress": {"[1 0 0]": {"HSE06": 80, "DD-r²SCAN": 84, "r²SCAN": 75}, "[1 1 0]": {"HSE06": 20, "DD-r²SCAN": 20, "r²SCAN": 19}, "[0 1 0]": {"HSE06": 24, "DD-r²SCAN": 23, "r²SCAN": 23}}}}, {"charge": -2, "net_spin_μB": 0, "structure_in_HSE06": {"point_group_within_0.1_Å": "1", "in_words": "One Ge has 4 N at 1.81 to 1.87 Å, and lies 0.23 Å from a site of Si, which in the perfect crystal has 4 neighbours at a mean 1.73 Å. One C lies between the sites, with 3 N at 1.48 to 1.50 Å and 1 Si at 1.94 Å. A site of Si, which in the perfect crystal has 4 neighbours at a mean 1.73 Å, is empty, with 3 N at 1.58 to 1.66 Å and 1 N at 1.91 Å from its middle.", "nearest_atoms_Å": ["C 0.70 0.16 1.00", "Ge -1.36 -0.78 -1.19", "N -0.55 -0.37 0.42", "N 1.93 -0.39 0.34", "N 0.74 1.54 1.57", "N -0.65 -0.38 -2.80", "N -3.12 -0.15 -1.24", "N -1.72 -2.61 -1.22", "N 0.71 1.65 -1.42", "Si 0.68 0.46 2.91"]}, "Bader_charges_and_volumes_in_HSE06": "Ge +2.20 e and 8.5 Å³; C +0.50 e and 6.1 Å³", "elastic_dipole_eV": {"HSE06": [-1.5, 3.0, 11.1, -6.4, 1.1, -0.1], "DD-r²SCAN": [-1.5, 3.1, 11.1, -6.6, 1.1, -0.2], "r²SCAN": [-0.5, 3.6, 11.6, -6.3, 1.3, -0.1]}, "relaxation_volume_Å3": {"HSE06": 2.5, "DD-r²SCAN": 2.4, "r²SCAN": 2.9}, "relaxation_volume_with_the_Fermi_level_at_the_conduction_band_Å3": {"HSE06": -2.0, "DD-r²SCAN": -2.1, "r²SCAN": -1.7}, "slopes_of_the_formation_energy": {"meV_per_%_of_biaxial_strain": {"(0 0 1)": {"HSE06": 31, "DD-r²SCAN": 29, "r²SCAN": 15}}, "meV_per_%_of_strain_under_uniaxial_stress": {"[1 0 0]": {"HSE06": 41, "DD-r²SCAN": 41, "r²SCAN": 33}, "[1 1 0]": {"HSE06": -6, "DD-r²SCAN": -6, "r²SCAN": -10}, "[0 1 0]": {"HSE06": -8, "DD-r²SCAN": -10, "r²SCAN": -11}}}}], "levels": [{"transition": "(0/-1)", "notes": ["These charges' lowest forms are different centres, on unlike sites, along unlike axes or with their parts exchanged. So this level and its shifts hold only if the defect can move from one to the other."], "above_the_valence_band_eV": {"HSE06": 4.16, "DD-r²SCAN": 4.65, "r²SCAN": 3.35}, "growth_of_its_distance_from_the_valence_band_meV_per_GPa": {"HSE06": 46, "DD-r²SCAN": 45, "r²SCAN": 45}, "growth_of_its_distance_from_the_conduction_band_meV_per_GPa": {"HSE06": -32, "DD-r²SCAN": -31, "r²SCAN": -31}}, {"transition": "(-1/-2)", "above_the_valence_band_eV": {"HSE06": 4.18, "DD-r²SCAN": 4.9, "r²SCAN": 3.61}, "growth_of_its_distance_from_the_valence_band_meV_per_GPa": {"HSE06": 15, "DD-r²SCAN": 15, "r²SCAN": 16}, "growth_of_its_distance_from_the_conduction_band_meV_per_GPa": {"HSE06": -1, "DD-r²SCAN": 0, "r²SCAN": -2}}], "agreement_of_the_methods": "Each of the defect's volumes and slopes has 3 methods. Of the 19 that aren't close to zero, they agree on every sign, and their range is a median 10% of the largest size. They agree on the order of the charges' volumes.", "series_in_HSE06": {"hydrostatic_pressure": {"volume_change_%": [-1.5, 0.0, 1.5], "pressure_GPa": [3.96, 0.0, -3.74], "band_gap_eV": [5.837, 5.784, 5.731], "charge_0": {"change_in_formation_energy_meV": [-179, 0, 172], "mean_distance_from_Ge_to_its_4_nearest_N_Å": [1.822, 1.831, 1.84], "mean_distance_from_C_to_its_4_nearest_N_Å": [1.513, 1.522, 1.53]}, "charge_-1": {"change_in_formation_energy_meV": [-4, 0, -4], "mean_distance_from_Ge_to_its_4_nearest_N_Å": [1.838, 1.848, 1.859], "mean_distance_from_C_to_its_3_nearest_N_Å": [1.432, 1.438, 1.443]}, "charge_-2": {"change_in_formation_energy_meV": [54, 0, -64], "mean_distance_from_Ge_to_its_4_nearest_N_Å": [1.839, 1.849, 1.86], "mean_distance_from_C_to_its_3_nearest_N_Å": [1.48, 1.488, 1.496]}, "(0/-1)_between_different_centres_above_the_valence_band_eV": [4.333, 4.158, 3.982], "(-1/-2)_above_the_valence_band_eV": [4.24, 4.182, 4.122], "notes": ["At -1.5%, the two levels of the charge -1 are in reverse order, so these forms give it no stable range there, though another of its centres might."]}, "biaxial_strain_on_(0 0 1)": {"strain_%": [-2.0, -1.0, 0.0, 1.0, 2.0], "stress_GPa": [-12.24, -6.02, 0.0, 5.8, 11.34], "volume_change_per_unit_strain": 1.59, "band_gap_eV": [5.433, 5.61, 5.784, 5.918, 5.763], "rise_of_the_valence_top_beyond_its_mean_slope_meV": [2, 1, 0, 1, 4], "charge_0": {"change_in_formation_energy_meV": [-384, -186, 0, 173, 330], "mean_distance_from_Ge_to_its_4_nearest_N_Å": [1.812, 1.821, 1.831, 1.841, 1.851], "mean_distance_from_C_to_its_4_nearest_N_Å": [1.505, 1.513, 1.522, 1.531, 1.54]}, "charge_-1": {"change_in_formation_energy_meV": [-331, -155, 0, 134, 246], "mean_distance_from_Ge_to_its_4_nearest_N_Å": [1.832, 1.84, 1.848, 1.857, 1.866], "mean_distance_from_C_to_its_3_nearest_N_Å": [1.421, 1.429, 1.438, 1.446, 1.454]}, "charge_-2": {"change_in_formation_energy_meV": [-113, -43, 0, 17, 7], "mean_distance_from_Ge_to_its_4_nearest_N_Å": [1.833, 1.841, 1.849, 1.858, 1.867], "mean_distance_from_C_to_its_3_nearest_N_Å": [1.466, 1.477, 1.488, 1.5, 1.512]}, "(0/-1)_between_different_centres_above_the_valence_band_eV": [4.211, 4.189, 4.158, 4.119, 4.074], "(-1/-2)_above_the_valence_band_eV": [4.399, 4.294, 4.182, 4.065, 3.943], "notes": ["At +1% and +2%, the two levels of the charge -1 are in reverse order, so these forms give it no stable range there, though another of its centres might."]}, "uniaxial_stress_along_[1 0 0]_unless_another_is_named": {"strain_%": [-1.0, 0.0, 1.0], "stress_GPa": [-3.38, 0.0, 3.43], "volume_change_per_unit_strain": 0.46, "band_gap_eV": [5.732, 5.784, 5.831], "charge_0": {"direction": ["[0 1 0]", null, "[1 0 0]"], "change_in_formation_energy_meV": [-65, 0, 38], "mean_distance_from_Ge_to_its_4_nearest_N_Å": [1.828, 1.831, 1.833], "mean_distance_from_C_to_its_4_nearest_N_Å": [1.52, 1.522, 1.524]}, "charge_-1": {"direction": ["[1 0 0]", null, "[1 1 0]"], "change_in_formation_energy_meV": [-81, 0, 15], "mean_distance_from_Ge_to_its_4_nearest_N_Å": [1.844, 1.848, 1.851], "mean_distance_from_C_to_its_3_nearest_N_Å": [1.435, 1.438, 1.44]}, "charge_-2": {"direction": ["[1 0 0]", null, "[0 1 0]"], "change_in_formation_energy_meV": [-44, 0, -16], "mean_distance_from_Ge_to_its_4_nearest_N_Å": [1.845, 1.849, 1.85], "mean_distance_from_C_to_its_3_nearest_N_Å": [1.485, 1.488, 1.492]}, "(0/-1)_between_different_centres_above_the_valence_band_eV": [4.142, 4.158, 4.135], "(-1/-2)_above_the_valence_band_eV": [4.219, 4.182, 4.15]}}, "run_times": ["HSE06 relaxation and search for lower states of the perfect supercell, in the DFT code (168 atoms): 25 s on one H200.", "HSE06 relaxation and search for lower states, in the DFT code, 3 runs (168 atoms): 24 to 31 s each on one H100.", "HSE06 relaxations and searches for lower states under strain of the perfect supercell, in the DFT code, 4 runs (168 atoms): 36 to 72 s each on one H200.", "HSE06 relaxations and searches for lower states under strain, in the DFT code, 3 runs (168 atoms): 135 to 161 s each on one H100.", "HSE06 relaxations and searches for lower states under strain of the perfect supercell, in the DFT code (168 atoms): 38 s on one H100.", "DD-r²SCAN relaxation and search for lower states of the perfect supercell, in the DFT code (168 atoms): 33 s on one H100.", "DD-r²SCAN relaxation and search for lower states, in the DFT code, 3 runs (168 atoms): 32 to 37 s each on one H100.", "r²SCAN relaxation and search for lower states of the perfect supercell, in the DFT code (168 atoms): 95 s on 8 vCPUs (AMD EPYC).", "r²SCAN relaxation and search for lower states, in the DFT code, 3 runs (168 atoms): 120 to 198 s each on 8 vCPUs (AMD EPYC 9755)."]}